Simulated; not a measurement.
{"series": "Pairs of a vacancy of O with a defect on a site of La in hexagonal La2O3, at the charge -1", "what_changes": "the partner", "about": "These values are gathered from the members' own records, and the series may have further members that aren't given here. A pair of members is compared in the methods that have both. The methods disagree on it if two put it in opposite orders, each by more than any stated margin, and it's otherwise too close to tell if one is within that margin. Signs are counted likewise. A percentage is null where the mean size is within the margin. Agreement between methods doesn't show that they're right.", "quantities": [{"quantity": "the relaxation volume with the Fermi level tied to the valence band's edge, in Å³", "methods_and_checks": ["Plane-wave PAW DFT, from supercells' stresses, with each method on its own lattice. Against measurements, and as a share of their mean size, HSE06 missed the volumes of 12 dopants in Si, Ge, GaAs and diamond by 20% on average, the pressure shifts of 16 levels in Si, Ge, GaAs and InP by 19%, and the traceless dipoles of 6 defects in Si and diamond by 26%, with every clear sign right. Most of those levels' shifts are largely the band's own. No other host was checked, and so no oxide or nitride."], "members": [{"member": "Ge on a site of La", "HSE06": 6.9, "DD-r²SCAN": 5.4, "r²SCAN": 5.2}, {"member": "Sr on a site of La", "HSE06": 10.0, "DD-r²SCAN": 9.2, "r²SCAN": 8.6}, {"member": "a vacancy of La", "HSE06": 9.4, "DD-r²SCAN": 7.3, "r²SCAN": 6.9}], "agreement": {"margin": 0.7, "all methods": {"on_each_member's_sign": {"agree": 3, "disagree": 0}, "on_each_pair's_order": {"agree": 2, "disagree": 0, "too_close_to_tell": 1}}, "DD-r²SCAN against HSE06": {"on_each_member's_sign": {"agree": 3, "disagree": 0}, "on_each_pair's_order": {"agree": 2, "disagree": 0, "too_close_to_tell": 1}, "mean_difference": -1.47, "mean_absolute_difference_as_percent_of_the_mean_size": 16.7, "mean_absolute_difference_in_changes_between_members_as_percent_of_their_mean_size": 41.9}, "r²SCAN against HSE06": {"on_each_member's_sign": {"agree": 3, "disagree": 0}, "on_each_pair's_order": {"agree": 2, "disagree": 0, "too_close_to_tell": 1}, "mean_difference": -1.87, "mean_absolute_difference_as_percent_of_the_mean_size": 21.3, "mean_absolute_difference_in_changes_between_members_as_percent_of_their_mean_size": 35.5}}}]}